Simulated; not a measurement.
{"material": "Fm-3m LaTe(100) on P6₃/m Si₃N₄(11-20)", "family": "metals on semiconductors and insulators", "design": {"substrate": "Si3N4", "film": "LaTe", "fit": 1}, "method": "One abrupt interface between two stoichiometric slabs in vacuum, at 0 K, with the film strained to the substrate. Indices are on the axes of each space group's standard setting. Each crystal was relaxed beforehand in r²SCAN+rVV10 in VASP. The learned potential PET-MAD ranked its faces and endings, and with D3 chose the arrangement, and but for magnetic metals and some other magnets set the film's thinning and inner displacements and each slab's far face, which DFT holds as they are. r²SCAN+rVV10 in our DFT code (PAW, 480 eV, dipole correction) relaxed up to 6 Å on each side of the interface, and the same atoms of each slab alone, for up to three pairs of endings. The values are those of the pair with the highest work of separation less the cost of its two cuts, which is the potential's less what the bare slabs gain in DFT. Band edges are those of the unstrained bulk crystals in HSE06, plus any spin–orbit shift from r²SCAN in VASP, lined up by the atoms' potentials in each slab's middle, and followed to the interface along any field there.", "check_against_measurements": {"summary": "The barriers were compared with published measurements on 249 pairs, whatever face was measured and with a pair's two barriers related by its measured gap, and were 0.45 eV off for electrons and 0.53 for holes (root mean square), with the largest misses on wide gaps. Their differences between two substrates under one metal beat predicting none, though for electrons only narrowly without the gaps of over 5 eV, but those between two metals on one substrate didn't: they were 0.44 eV off against 0.38, though 70% of those measured at 0.2 eV or more had the right sign. The works were compared with those of 62 pairs, mostly from liquid drops on ceramics or glass and then raised by 28% (the median by which the solid metals' calculated surface energies exceed their liquids' measured surface tensions), and were 0.76 J/m² too high on average, most of all on nitrides, SiC and diamond, and their differences were worse than predicting none (1.04 against 0.54 J/m²). The dipole is unchecked. Where two metals' barriers were calculated to differ by 0.65 eV or more, the measured difference was typically a third of that, so a ranking of metals is the calculation's, and may not hold in real contacts. The 25 electron barriers that were calculated at 0.6 eV or less, with 1.5 eV or more for holes, were 0.5 eV too low on average. About a fifth of the library was added after this comparison: most of its magnets, ordered alloys and semimetals, every crystal of over 24 atoms, and those with Pr, Nd or a noble gas. Eleven electron barriers with those metals, seven of them Cr's, were then 0.77 eV off, or 0.43 without Cr on BN, which was 2.2 eV too low. Three more were stopped unfinished.", "properties": {"electron barrier": {"bar": "missed, with an error in a change of substrate of 0.63 eV, against a bar of 0.40 and 1.31 for predicting no change", "least_change_taken_as_resolved": "0.65 eV"}, "hole barrier": {"bar": "missed, with an error in a change of substrate of 0.80 eV, against a bar of 0.40 and 1.71 for predicting no change", "least_change_taken_as_resolved": "0.8 eV"}}, "failed": {"a barrier's change between two metals on one substrate": "an error of 0.44 eV, against a bar of 0.40 and 0.38 for predicting no change", "work of separation": "an error in a change of 1.04 J/m², against a bar of 0.45 and 0.54 for predicting no change"}}, "known_limit": "Against measurements of liquid metals on crystals with a gap, this method's works of separation did worse than predicting no change. They are those of ideal, clean faces, and can be many times the measured ones, above all on diamond, SiC and nitrides.", "warnings": ["Nothing tests how far the two crystals would react in time, or whether this interface could be grown. Other faces, endings or oxygen contents can give very different values."], "caution": "Some of these results are doubtful; see the notes after them.", "substrate": {"formula": "Si3N4", "space_group": "P6_3/m", "lattice_lengths_A": [7.597, 7.597, 2.903], "face": "(11-20)", "cells_in_the_ending": 1, "outer_planes_before_relaxing": "N, Si₂N at 1.0 Å, N at 1.4 Å, SiN₂ at 2.4 Å (the cut goes through a plane of Si₂N₂, and leaves it partly filled, with N)", "on_the_relaxed_bare_face": "each element's outermost atom lies at a depth of 0.0 Å for N and 0.6 Å for Si", "hse06_gap_eV": 5.79, "r2scan_rvv10_gap_without_spin_orbit_coupling_eV": 4.97, "spin_orbit_coupling_included": false, "bare_ionisation_energy_eV": 10.05, "bare_electron_affinity_eV": 4.26}, "film": {"formula": "LaTe", "space_group": "Fm-3m", "lattice_lengths_A": [6.466, 6.466, 6.466], "face": "(100)", "cells_in_the_ending": 1, "outer_planes_before_relaxing": "LaTe, LaTe at 3.2 Å", "on_the_relaxed_bare_face": "each element's outermost atom lies at a depth of 0.0 Å for Te and 0.7 Å for La", "note": "The lattice lengths are the unstrained crystal's, and the bare levels the strained film's.", "bare_work_function_eV": 3.3}, "fit": "6 cells of LaTe(100) on 3 of Si₃N₄(11-20), with [011] along [0001], in 114.6 Å² and 258 atoms; the film is strained by −4.1% and −4.8% in the plane and +0.8% along its normal", "values": {"electron_barrier_eV": 2.44, "hole_barrier_eV": 3.35, "work_of_separation_J_per_m2": 2.54, "shortest_distance_across_A": 2.31, "interface_dipole_eV": -3.4}, "standard_errors": {}, "definitions": {"electron_barrier_eV": "The substrate's conduction edge less the Fermi level.", "hole_barrier_eV": "The Fermi level less the substrate's valence edge.", "work_of_separation_J_per_m2": "The energy to part the interface into two relaxed slabs, with the film still strained.", "shortest_distance_across_A": "The shortest distance between an atom of the substrate and one of the film.", "interface_dipole_eV": "How far joining raises the film's levels against the substrate's, from where a common vacuum level puts them."}, "search": ["the learned potential PET-MAD, with D3's dispersion, relaxed 32 placings of 2 pairs of endings, and has a work of separation of 2.56 J/m² for this one", "Si₃N₄ ends, before relaxing and in one cell of its face, in N, Si₂N at 1.0 Å, N at 1.4 Å, SiN₂ at 2.4 Å (the cut goes through a plane of Si₂N₂, and leaves it partly filled, with N)", "LaTe ends, before relaxing and in one cell of its face, in LaTe, LaTe at 3.2 Å"], "other_endings": [], "bonding": "shortest distance across 2.31 Å (La–N, the film's atom first); contacts within 1.17 times their covalent radii and 0.7 Å of both atoms' shortest: La–N 10.5 per nm² at 2.31–3.00 Å, La–Si 5.2 per nm² at 3.10–3.20 Å", "structure": {"cell_A": [[8.708, 0.0, 0.0], [0.0, 13.159, 0.0], [0.0, 0.0, 46.08]], "symbols": "N Si N Si N Si N N Si N N Si N Si Si N Si N N Si N N Si N N Si N Si Si N Si N N Si N N Si N N Si N Si Si N Si N N Si N N Si N N Si N Si Si N Si N N Si N N Si N Si N Si N N Si N Si N Si N N Si N N Si N Si Si N Si N N Si N N Si N N Si N Si Si N Si N N Si N N Si N N Si N Si Si N Si N N Si N N Si N N Si N Si Si N Si N N Si N N Si N Si N Si N N Si N Si N Si N N Si N N Si N Si Si N Si N N Si N N Si N N Si N Si Si N Si N N Si N N Si N N Si N Si Si N Si N N Si N N Si N N Si N Si Si N Si N N Si N N Si N Si N Si N La Te La Te La Te La Te La Te La Te La Te La Te La Te La Te La Te La Te La Te La Te La Te La Te La Te La Te La Te La Te La Te La Te La Te La Te", "substrate_atoms": 210, "positions_from_the_learned_potential_A": [[2.18, 8.69, 6.75], [0.72, 8.3, 7.33], [0.72, 6.36, 7.62], [2.18, 5.62, 8.03], [0.72, 2.19, 8.06], [2.18, 2.52, 8.73], [2.17, 4.36, 9.09], [0.72, 8.64, 9.18], [0.73, 10.05, 10.03], [2.18, 10.93, 10.23], [2.18, 2.01, 10.49], [0.73, 7.56, 10.47], [2.18, 6.65, 10.6], [2.18, 4.88, 10.7], [0.72, 1.58, 11.28], [0.72, 12.98, 11.51], [2.18, 12.09, 11.58], [0.73, 4.54, 11.54], [0.73, 8.87, 11.76], [2.18, 9.28, 12.72], [2.18, 10.97, 12.92], [0.73, 2.19, 12.92], [0.73, 3.91, 13.13], [2.18, 4.41, 13.94], [2.18, 8.55, 14.29], [0.73, 1.15, 14.29], [2.18, 0.2, 14.32], [2.18, 11.64, 14.51], [0.73, 8.1, 15.12], [0.73, 6.38, 15.31], [2.18, 5.43, 15.34], [0.73, 11.19, 15.34], [0.73, 2.17, 15.69], [2.18, 2.67, 16.5], [2.18, 4.39, 16.71], [0.73, 8.77, 16.71], [0.73, 10.49, 16.93], [2.18, 10.99, 17.74], [2.18, 1.97, 18.08], [0.73, 7.73, 18.09], [2.18, 6.78, 18.12], [2.18, 5.06, 18.31], [0.73, 1.52, 18.92], [0.73, 12.96, 19.11], [2.18, 12.01, 19.14], [0.73, 4.61, 19.14], [0.73, 8.75, 19.49], [2.18, 9.25, 20.3], [2.18, 10.96, 20.51], [0.72, 2.18, 20.51], [0.69, 3.88, 20.71], [2.18, 4.22, 21.71], [2.18, 8.56, 21.88], [0.71, 1.11, 21.88], [2.18, 0.18, 21.89], [2.18, 11.62, 22.11], [0.73, 8.12, 22.72], [0.72, 6.39, 22.83], [2.18, 5.54, 22.95], [0.74, 11.19, 22.97], [0.73, 2.18, 23.24], [2.18, 3.05, 23.36], [2.18, 4.46, 24.3], [0.72, 8.72, 24.3], [0.77, 10.46, 24.55], [2.18, 10.81, 25.5], [0.67, 7.86, 25.81], [2.18, 6.82, 25.92], [2.18, 5.06, 25.93], [0.67, 4.6, 26.7], [5.08, 8.69, 6.75], [3.63, 8.3, 7.33], [3.63, 6.36, 7.62], [5.08, 5.62, 8.03], [3.63, 2.19, 8.06], [5.08, 2.52, 8.73], [5.08, 4.36, 9.09], [3.63, 8.64, 9.18], [3.63, 10.05, 10.03], [5.08, 10.93, 10.23], [5.08, 2.01, 10.49], [3.63, 7.56, 10.47], [5.08, 6.65, 10.6], [5.08, 4.88, 10.7], [3.63, 1.58, 11.28], [3.63, 12.98, 11.51], [5.08, 12.09, 11.58], [3.63, 4.54, 11.54], [3.63, 8.87, 11.76], [5.08, 9.28, 12.72], [5.08, 10.97, 12.92], [3.63, 2.19, 12.92], [3.63, 3.91, 13.13], [5.08, 4.41, 13.94], [5.08, 8.55, 14.29], [3.63, 1.15, 14.29], [5.08, 0.2, 14.32], [5.08, 11.64, 14.51], [3.63, 8.1, 15.12], [3.63, 6.38, 15.31], [5.08, 5.43, 15.34], [3.63, 11.19, 15.34], [3.63, 2.17, 15.69], [5.08, 2.67, 16.5], [5.08, 4.39, 16.71], [3.63, 8.77, 16.71], [3.63, 10.49, 16.93], [5.08, 10.99, 17.74], [5.08, 1.97, 18.08], [3.63, 7.73, 18.09], [5.08, 6.78, 18.12], [5.08, 5.06, 18.31], [3.63, 1.52, 18.92], [3.63, 12.96, 19.11], [5.08, 12.01, 19.14], [3.63, 4.61, 19.14], [3.63, 8.75, 19.49], [5.08, 9.25, 20.3], [5.08, 10.96, 20.53], [3.64, 2.18, 20.51], [3.67, 3.88, 20.71], [5.1, 4.47, 21.48], [5.07, 8.53, 21.86], [3.64, 1.11, 21.88], [5.09, 0.18, 21.94], [5.08, 11.62, 22.13], [3.62, 8.12, 22.72], [3.64, 6.39, 22.83], [5.05, 5.4, 22.91], [3.62, 11.19, 22.97], [3.62, 2.18, 23.24], [5.05, 2.56, 24.28], [5.05, 4.34, 24.21], [3.64, 8.72, 24.3], [3.59, 10.46, 24.55], [5.05, 10.87, 25.4], [3.68, 7.86, 25.81], [5.1, 6.71, 25.73], [5.12, 4.95, 25.79], [3.68, 4.59, 26.7], [7.98, 8.69, 6.75], [6.53, 8.3, 7.33], [6.53, 6.36, 7.62], [7.98, 5.62, 8.03], [6.53, 2.19, 8.06], [7.98, 2.52, 8.73], [7.98, 4.36, 9.09], [6.53, 8.64, 9.18], [6.53, 10.05, 10.03], [7.98, 10.93, 10.23], [7.98, 2.01, 10.49], [6.53, 7.56, 10.47], [7.98, 6.65, 10.6], [7.98, 4.88, 10.7], [6.53, 1.58, 11.28], [6.53, 12.98, 11.51], [7.98, 12.09, 11.58], [6.53, 4.54, 11.54], [6.53, 8.87, 11.76], [7.98, 9.28, 12.72], [7.98, 10.97, 12.92], [6.53, 2.19, 12.92], [6.53, 3.91, 13.13], [7.98, 4.41, 13.94], [7.98, 8.55, 14.29], [6.53, 1.15, 14.29], [7.98, 0.2, 14.32], [7.98, 11.64, 14.51], [6.53, 8.1, 15.12], [6.53, 6.38, 15.31], [7.98, 5.43, 15.34], [6.53, 11.19, 15.34], [6.53, 2.17, 15.69], [7.98, 2.67, 16.5], [7.98, 4.39, 16.71], [6.53, 8.77, 16.71], [6.53, 10.49, 16.93], [7.98, 10.99, 17.74], [7.98, 1.97, 18.08], [6.53, 7.73, 18.09], [7.98, 6.78, 18.12], [7.98, 5.06, 18.31], [6.53, 1.52, 18.92], [6.53, 12.96, 19.11], [7.98, 12.01, 19.14], [6.53, 4.61, 19.14], [6.53, 8.75, 19.49], [7.98, 9.25, 20.3], [7.98, 10.96, 20.53], [6.53, 2.18, 20.54], [6.53, 3.89, 20.7], [7.96, 4.47, 21.48], [7.99, 8.53, 21.86], [6.53, 1.15, 21.96], [7.98, 0.18, 21.94], [7.98, 11.62, 22.13], [6.53, 8.22, 22.66], [6.53, 6.46, 23.17], [8.01, 5.41, 22.91], [6.53, 11.17, 22.99], [6.53, 2.08, 23.41], [8.01, 2.56, 24.28], [8.01, 4.34, 24.2], [6.53, 8.77, 24.28], [6.53, 10.5, 24.62], [8.02, 10.88, 25.4], [6.53, 7.25, 24.97], [7.96, 6.71, 25.73], [7.95, 4.95, 25.78], [6.53, 4.4, 26.6], [6.52, 5.04, 38.78], [4.35, 7.23, 39.33], [4.35, 7.22, 35.92], [6.53, 5.03, 35.68], [6.53, 4.99, 32.59], [4.36, 7.23, 32.43], [4.25, 6.52, 28.44], [6.52, 4.03, 29.65], [6.52, 0.65, 38.78], [4.35, 2.84, 39.33], [4.35, 2.84, 35.92], [6.53, 0.65, 35.68], [6.53, 0.85, 31.43], [4.34, 2.68, 32.74], [4.51, 2.5, 27.55], [6.52, 13.13, 28.31], [6.52, 9.42, 38.78], [4.35, 11.61, 39.33], [4.35, 11.61, 35.92], [6.53, 9.42, 35.68], [6.53, 9.51, 32.39], [4.35, 11.83, 32.37], [4.16, 10.78, 27.49], [6.52, 8.84, 29.01], [2.17, 5.04, 38.78], [8.7, 7.23, 39.33], [8.7, 7.22, 35.92], [2.17, 5.03, 35.68], [2.17, 4.99, 32.58], [8.7, 7.24, 32.44], [0.09, 6.52, 28.44], [2.17, 4.04, 29.6], [2.17, 0.65, 38.78], [8.7, 2.84, 39.33], [8.7, 2.84, 35.92], [2.17, 0.65, 35.68], [2.18, 0.87, 31.38], [0.01, 2.68, 32.74], [8.54, 2.5, 27.55], [2.17, 0.23, 28.21], [2.17, 9.42, 38.78], [8.7, 11.61, 39.33], [8.7, 11.61, 35.92], [2.17, 9.42, 35.68], [2.18, 9.52, 32.48], [0.0, 11.83, 32.37], [0.17, 10.78, 27.5], [2.17, 8.86, 29.34]], "relaxed_positions_A": [[2.18, 8.69, 6.75], [0.72, 8.3, 7.33], [0.72, 6.36, 7.62], [2.18, 5.62, 8.03], [0.72, 2.19, 8.06], [2.18, 2.52, 8.73], [2.17, 4.36, 9.09], [0.72, 8.64, 9.18], [0.73, 10.05, 10.03], [2.18, 10.93, 10.23], [2.18, 2.01, 10.49], [0.73, 7.56, 10.47], [2.18, 6.65, 10.6], [2.18, 4.88, 10.7], [0.72, 1.58, 11.28], [0.72, 12.98, 11.51], [2.18, 12.09, 11.58], [0.73, 4.54, 11.54], [0.73, 8.87, 11.76], [2.18, 9.28, 12.72], [2.18, 10.97, 12.92], [0.73, 2.19, 12.92], [0.73, 3.91, 13.13], [2.18, 4.41, 13.94], [2.18, 8.55, 14.29], [0.73, 1.15, 14.29], [2.18, 0.2, 14.32], [2.18, 11.64, 14.51], [0.73, 8.1, 15.12], [0.73, 6.38, 15.31], [2.18, 5.43, 15.34], [0.73, 11.19, 15.34], [0.73, 2.17, 15.69], [2.18, 2.67, 16.5], [2.18, 4.39, 16.71], [0.73, 8.77, 16.71], [0.73, 10.49, 16.93], [2.18, 10.99, 17.74], [2.18, 1.97, 18.08], [0.73, 7.73, 18.09], [2.18, 6.78, 18.12], [2.18, 5.06, 18.31], [0.73, 1.52, 18.92], [0.73, 12.96, 19.11], [2.18, 12.01, 19.14], [0.73, 4.61, 19.14], [0.73, 8.75, 19.49], [2.18, 9.25, 20.3], [2.18, 10.96, 20.5], [0.71, 2.18, 20.51], [0.69, 3.88, 20.72], [2.18, 4.23, 21.71], [2.18, 8.55, 21.87], [0.71, 1.11, 21.89], [2.18, 0.18, 21.87], [2.18, 11.62, 22.11], [0.73, 8.12, 22.72], [0.72, 6.39, 22.84], [2.18, 5.54, 22.98], [0.74, 11.18, 22.96], [0.73, 2.17, 23.25], [2.18, 3.04, 23.39], [2.18, 4.45, 24.31], [0.72, 8.73, 24.3], [0.76, 10.47, 24.56], [2.18, 10.82, 25.49], [0.69, 7.88, 25.82], [2.18, 6.82, 25.89], [2.18, 5.07, 25.96], [0.68, 4.61, 26.71], [5.08, 8.69, 6.75], [3.63, 8.3, 7.33], [3.63, 6.36, 7.62], [5.08, 5.62, 8.03], [3.63, 2.19, 8.06], [5.08, 2.52, 8.73], [5.08, 4.36, 9.09], [3.63, 8.64, 9.18], [3.63, 10.05, 10.03], [5.08, 10.93, 10.23], [5.08, 2.01, 10.49], [3.63, 7.56, 10.47], [5.08, 6.65, 10.6], [5.08, 4.88, 10.7], [3.63, 1.58, 11.28], [3.63, 12.98, 11.51], [5.08, 12.09, 11.58], [3.63, 4.54, 11.54], [3.63, 8.87, 11.76], [5.08, 9.28, 12.72], [5.08, 10.97, 12.92], [3.63, 2.19, 12.92], [3.63, 3.91, 13.13], [5.08, 4.41, 13.94], [5.08, 8.55, 14.29], [3.63, 1.15, 14.29], [5.08, 0.2, 14.32], [5.08, 11.64, 14.51], [3.63, 8.1, 15.12], [3.63, 6.38, 15.31], [5.08, 5.43, 15.34], [3.63, 11.19, 15.34], [3.63, 2.17, 15.69], [5.08, 2.67, 16.5], [5.08, 4.39, 16.71], [3.63, 8.77, 16.71], [3.63, 10.49, 16.93], [5.08, 10.99, 17.74], [5.08, 1.97, 18.08], [3.63, 7.73, 18.09], [5.08, 6.78, 18.12], [5.08, 5.06, 18.31], [3.63, 1.52, 18.92], [3.63, 12.96, 19.11], [5.08, 12.01, 19.14], [3.63, 4.61, 19.14], [3.63, 8.75, 19.49], [5.08, 9.25, 20.3], [5.08, 10.96, 20.52], [3.64, 2.19, 20.51], [3.66, 3.88, 20.72], [5.1, 4.47, 21.49], [5.08, 8.53, 21.85], [3.64, 1.11, 21.89], [5.09, 0.18, 21.92], [5.08, 11.62, 22.14], [3.62, 8.12, 22.72], [3.64, 6.39, 22.84], [5.06, 5.4, 22.93], [3.62, 11.18, 22.95], [3.62, 2.17, 23.25], [5.05, 2.56, 24.33], [5.04, 4.34, 24.22], [3.64, 8.73, 24.3], [3.59, 10.47, 24.56], [5.05, 10.87, 25.4], [3.66, 7.88, 25.82], [5.09, 6.72, 25.74], [5.11, 4.96, 25.81], [3.67, 4.62, 26.71], [7.98, 8.69, 6.75], [6.53, 8.3, 7.33], [6.53, 6.36, 7.62], [7.98, 5.62, 8.03], [6.53, 2.19, 8.06], [7.98, 2.52, 8.73], [7.98, 4.36, 9.09], [6.53, 8.64, 9.18], [6.53, 10.05, 10.03], [7.98, 10.93, 10.23], [7.98, 2.01, 10.49], [6.53, 7.56, 10.47], [7.98, 6.65, 10.6], [7.98, 4.88, 10.7], [6.53, 1.58, 11.28], [6.53, 12.98, 11.51], [7.98, 12.09, 11.58], [6.53, 4.54, 11.54], [6.53, 8.87, 11.76], [7.98, 9.28, 12.72], [7.98, 10.97, 12.92], [6.53, 2.19, 12.92], [6.53, 3.91, 13.13], [7.98, 4.41, 13.94], [7.98, 8.55, 14.29], [6.53, 1.15, 14.29], [7.98, 0.2, 14.32], [7.98, 11.64, 14.51], [6.53, 8.1, 15.12], [6.53, 6.38, 15.31], [7.98, 5.43, 15.34], [6.53, 11.19, 15.34], [6.53, 2.17, 15.69], [7.98, 2.67, 16.5], [7.98, 4.39, 16.71], [6.53, 8.77, 16.71], [6.53, 10.49, 16.93], [7.98, 10.99, 17.74], [7.98, 1.97, 18.08], [6.53, 7.73, 18.09], [7.98, 6.78, 18.12], [7.98, 5.06, 18.31], [6.53, 1.52, 18.92], [6.53, 12.96, 19.11], [7.98, 12.01, 19.14], [6.53, 4.61, 19.14], [6.53, 8.75, 19.49], [7.98, 9.25, 20.3], [7.98, 10.96, 20.52], [6.53, 2.19, 20.54], [6.53, 3.89, 20.72], [7.96, 4.47, 21.49], [7.99, 8.53, 21.85], [6.53, 1.16, 21.97], [7.97, 0.18, 21.92], [7.98, 11.62, 22.14], [6.53, 8.21, 22.67], [6.53, 6.45, 23.17], [8.01, 5.4, 22.93], [6.53, 11.16, 22.98], [6.53, 2.09, 23.41], [8.01, 2.56, 24.33], [8.02, 4.34, 24.22], [6.53, 8.77, 24.28], [6.53, 10.51, 24.63], [8.02, 10.87, 25.4], [6.53, 7.28, 25.02], [7.97, 6.72, 25.74], [7.96, 4.96, 25.81], [6.53, 4.45, 26.61], [6.53, 5.04, 38.79], [4.35, 7.23, 39.33], [4.35, 7.23, 35.93], [6.53, 5.04, 35.68], [6.53, 4.93, 32.63], [4.36, 7.21, 32.38], [4.29, 6.47, 28.51], [6.53, 4.01, 29.66], [6.53, 0.66, 38.79], [4.35, 2.85, 39.33], [4.35, 2.85, 35.93], [6.53, 0.65, 35.68], [6.53, 0.85, 31.34], [4.35, 2.65, 32.74], [4.5, 2.47, 27.59], [6.53, 13.1, 28.24], [6.53, 9.43, 38.79], [4.35, 11.62, 39.33], [4.35, 11.62, 35.93], [6.53, 9.43, 35.68], [6.53, 9.5, 32.39], [4.35, 11.82, 32.35], [4.19, 10.76, 27.54], [6.53, 8.85, 28.98], [2.17, 5.04, 38.79], [8.7, 7.23, 39.33], [8.7, 7.23, 35.93], [2.17, 5.04, 35.68], [2.17, 4.94, 32.6], [8.7, 7.21, 32.38], [0.05, 6.47, 28.51], [2.17, 4.0, 29.61], [2.17, 0.66, 38.79], [8.7, 2.85, 39.33], [8.7, 2.85, 35.93], [2.17, 0.65, 35.68], [2.17, 0.87, 31.33], [0.0, 2.65, 32.74], [8.55, 2.48, 27.59], [2.17, 0.2, 28.17], [2.17, 9.43, 38.79], [8.7, 11.62, 39.33], [8.7, 11.62, 35.93], [2.17, 9.43, 35.68], [2.17, 9.51, 32.49], [-0.0, 11.82, 32.35], [0.16, 10.76, 27.54], [2.17, 8.83, 29.32]], "largest_force_eV_per_A": 0.079}, "notes_on_the_results": {"warnings": ["The slab of Si₃N₄ carries a field, by which its levels are put 0.15 eV higher at the interface than in its middle. The values are less sure for that.", "Alone, the slab of Si₃N₄ has states deep in its gap, as a face that isn't fully reconstructed does. Its bare levels, the dipole and the work may therefore be far from a real surface's, and so may the line-up where the crystals hardly bond.", "The joined cell has rearranged, moving an atom of La in LaTe by 1.9 Å, and another search could end elsewhere.", "In the joined cell, through much of the slab of LaTe, some distances between neighbours have changed by about 0.3 Å beyond any strain, so it may no longer have the structure that is named."]}, "run_times": ["structure search with the learned potential PET-MAD and D3 (258 atoms): 1,367 s on 16 vCPUs (AMD EPYC).", "r²SCAN+rVV10 potentials and edges of a bulk crystal in our DFT code (14 atoms): 7 s on 16 vCPUs (AMD EPYC).", "HSE06 band edges of a bulk crystal in our DFT code (14 atoms): 12 s on 16 vCPUs (AMD EPYC).", "r²SCAN+rVV10 relaxation of a slab in our DFT code, 3 runs (48 to 258 atoms): 119 to 763 s each on 16 vCPUs (Intel Xeon).", "r²SCAN+rVV10 single point of a slab in our DFT code (258 atoms): 906 s on 60 vCPUs (Intel Xeon).", "r²SCAN+rVV10 single point of a slab in our DFT code, 2 runs (48 to 210 atoms): 112 to 320 s each on 16 vCPUs (Intel Xeon)."]}